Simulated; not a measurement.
{"series": "O replaced by 2 F, on bare monoclinic WO₃(001)", "what_changes": "the coverage", "about": "These values are gathered from the members' own records, and the series may have further members that aren't given here. A pair of members is compared in the methods that have both. The methods disagree on it if two put it in opposite orders, each by more than any stated margin, and it's otherwise too close to tell if one is within that margin. Signs are counted likewise. A percentage is null where the mean size is within the margin. Agreement between methods doesn't show that they're right.", "quantities": [{"quantity": "the mean energy of O(surface) + 2 HF(g) → 2 F(surface) + H₂O(g), in eV", "methods_and_checks": ["r²SCAN+rVV10, on the lowest structures that a search on learned potentials and DFT's relaxations found. A mean or a change counts from the starting surface. RPBE, rev-vdW-DF2 and HSE06 are single points on the r²SCAN+rVV10 structures and lattice, and of those only rev-vdW-DF2 has dispersion. The cell keeps the untreated lattice, so a modified layer can be strained. Energies have no zero-point, thermal or spin–orbit terms, and none is a barrier. These values haven't been checked against measurements."], "members": [{"member": "0.9 per nm², or 1/2 for each (1×1) cell of the unreconstructed face", "note": "Back bonds broken in the cell, besides those of the atoms that were exchanged: 0. Added atoms that lie beneath a neighbour: 1.", "r²SCAN+rVV10": -0.96, "RPBE": -0.39, "rev-vdW-DF2": -0.73, "HSE06": -0.61}, {"member": "1.8 per nm², or 1 for each (1×1) cell of the unreconstructed face", "note": "The added atoms lie on the surface, and break none of its back bonds.", "r²SCAN+rVV10": -0.95, "RPBE": -0.09, "rev-vdW-DF2": -0.7, "HSE06": -0.47}, {"member": "2.8 per nm², or 3/2 for each (1×1) cell of the unreconstructed face", "note": "Back bonds broken in the cell, besides those of the atoms that were exchanged: 0. Added atoms that lie beneath a neighbour: 1.", "r²SCAN+rVV10": -0.96, "RPBE": -0.17, "rev-vdW-DF2": -0.7, "HSE06": -0.51}, {"member": "3.7 per nm², or 2 for each (1×1) cell of the unreconstructed face", "note": "Back bonds broken in the cell, besides those of the atoms that were exchanged: 1. Added atoms that lie beneath a neighbour: 1. A structure with no broken back bond, and no added atom beneath a neighbour, is within 0.01 eV for each added atom, which is too near to rank.", "r²SCAN+rVV10": -1.02, "RPBE": -0.16, "rev-vdW-DF2": -0.75, "HSE06": -0.55}, {"member": "5.5 per nm², or 3 for each (1×1) cell of the unreconstructed face", "note": "Back bonds broken in the cell, besides those of the atoms that were exchanged: 2. Added atoms that lie beneath a neighbour: 1. Atoms other than H, N, O, S and halogens that lie over 1.2 Å from the starting places that they best match: 1 W (up to 1.3 Å).", "r²SCAN+rVV10": -0.78, "RPBE": -0.18, "rev-vdW-DF2": -0.56, "HSE06": -0.41}], "agreement": {"margin": 0.03, "all methods": {"on_each_member's_sign": {"agree": 5, "disagree": 0}, "on_each_pair's_order": {"agree": 2, "disagree": 2, "too_close_to_tell": 6}}, "RPBE against r²SCAN+rVV10": {"on_each_member's_sign": {"agree": 5, "disagree": 0}, "on_each_pair's_order": {"agree": 2, "disagree": 2, "too_close_to_tell": 6}, "mean_difference": 0.736, "mean_absolute_difference_as_percent_of_the_mean_size": 78.8, "mean_absolute_difference_in_changes_between_members_as_percent_of_their_mean_size": 171.4}, "rev-vdW-DF2 against r²SCAN+rVV10": {"on_each_member's_sign": {"agree": 5, "disagree": 0}, "on_each_pair's_order": {"agree": 6, "disagree": 0, "too_close_to_tell": 4}, "mean_difference": 0.246, "mean_absolute_difference_as_percent_of_the_mean_size": 26.3, "mean_absolute_difference_in_changes_between_members_as_percent_of_their_mean_size": 26.5}, "HSE06 against r²SCAN+rVV10": {"on_each_member's_sign": {"agree": 5, "disagree": 0}, "on_each_pair's_order": {"agree": 6, "disagree": 1, "too_close_to_tell": 3}, "mean_difference": 0.424, "mean_absolute_difference_as_percent_of_the_mean_size": 45.4, "mean_absolute_difference_in_changes_between_members_as_percent_of_their_mean_size": 73.5}}}, {"quantity": "the rise of the vacuum level over the slab's inside, in eV", "methods_and_checks": [{"for": ["0.9 per nm², or 1/2 for each (1×1) cell of the unreconstructed face", "2.8 per nm², or 3/2 for each (1×1) cell of the unreconstructed face", "3.7 per nm², or 2 for each (1×1) cell of the unreconstructed face", "5.5 per nm², or 3 for each (1×1) cell of the unreconstructed face"], "about": "r²SCAN+rVV10, on the lowest structures that a search on learned potentials and DFT's relaxations found. A mean or a change counts from the starting surface. RPBE, rev-vdW-DF2 and HSE06 are single points on the r²SCAN+rVV10 structures and lattice, and of those only rev-vdW-DF2 has dispersion. The cell keeps the untreated lattice, so a modified layer can be strained. Energies have no zero-point, thermal or spin–orbit terms, and none is a barrier. These values haven't been checked against measurements. A rebuilt layer's shift of levels depends on the structure that its search ended in, which all the methods share. In 76 such layers a second search moved it by a mean 22% (0.24 eV) in r²SCAN+rVV10, and by up to 2 eV, with a change of sign. It moved 78 plain overlayers' shifts by a mean 4%, and seven of those by 0.05 to 0.5 eV."}, {"for": ["1.8 per nm², or 1 for each (1×1) cell of the unreconstructed face"], "about": "r²SCAN+rVV10, on the lowest structures that a search on learned potentials and DFT's relaxations found. A mean or a change counts from the starting surface. RPBE, rev-vdW-DF2 and HSE06 are single points on the r²SCAN+rVV10 structures and lattice, and of those only rev-vdW-DF2 has dispersion. The cell keeps the untreated lattice, so a modified layer can be strained. Energies have no zero-point, thermal or spin–orbit terms, and none is a barrier. These values haven't been checked against measurements."}], "members": [{"member": "0.9 per nm², or 1/2 for each (1×1) cell of the unreconstructed face", "r²SCAN+rVV10": 0.27, "RPBE": 0.26, "rev-vdW-DF2": 0.25, "HSE06": 0.29}, {"member": "1.8 per nm², or 1 for each (1×1) cell of the unreconstructed face", "r²SCAN+rVV10": 0.68, "RPBE": 0.65, "rev-vdW-DF2": 0.65, "HSE06": 0.74}, {"member": "2.8 per nm², or 3/2 for each (1×1) cell of the unreconstructed face", "r²SCAN+rVV10": 0.91, "RPBE": 0.87, "rev-vdW-DF2": 0.86, "HSE06": 0.99}, {"member": "3.7 per nm², or 2 for each (1×1) cell of the unreconstructed face", "r²SCAN+rVV10": 1.12, "RPBE": 1.07, "rev-vdW-DF2": 1.05, "HSE06": 1.23}, {"member": "5.5 per nm², or 3 for each (1×1) cell of the unreconstructed face", "r²SCAN+rVV10": 0.95, "RPBE": 0.9, "rev-vdW-DF2": 0.89, "HSE06": 1.04}], "agreement": {"margin": 0.03, "all methods": {"on_each_member's_sign": {"agree": 5, "disagree": 0}, "on_each_pair's_order": {"agree": 9, "disagree": 0, "too_close_to_tell": 1}}, "RPBE against r²SCAN+rVV10": {"on_each_member's_sign": {"agree": 5, "disagree": 0}, "on_each_pair's_order": {"agree": 9, "disagree": 0, "too_close_to_tell": 1}, "mean_difference": -0.036, "mean_absolute_difference_as_percent_of_the_mean_size": 4.6, "mean_absolute_difference_in_changes_between_members_as_percent_of_their_mean_size": 5.1}, "rev-vdW-DF2 against r²SCAN+rVV10": {"on_each_member's_sign": {"agree": 5, "disagree": 0}, "on_each_pair's_order": {"agree": 9, "disagree": 0, "too_close_to_tell": 1}, "mean_difference": -0.046, "mean_absolute_difference_as_percent_of_the_mean_size": 5.9, "mean_absolute_difference_in_changes_between_members_as_percent_of_their_mean_size": 6.6}, "HSE06 against r²SCAN+rVV10": {"on_each_member's_sign": {"agree": 5, "disagree": 0}, "on_each_pair's_order": {"agree": 10, "disagree": 0}, "mean_difference": 0.072, "mean_absolute_difference_as_percent_of_the_mean_size": 9.2, "mean_absolute_difference_in_changes_between_members_as_percent_of_their_mean_size": 10.7}}}, {"quantity": "the energy to take off WO₂F₂(g), in eV", "methods_and_checks": ["r²SCAN+rVV10. Each value is one local removal from the lowest structure that a search found, with ligands from within 5 Å. What stays behind was only relaxed, so a value is an upper bound, and can jump by several eV between members with the atom that was within reach and how well its hole heals. All the methods share those structures, so their agreement doesn't make such a jump a trend in etching. None has been checked against a measurement. RPBE, rev-vdW-DF2 and HSE06 are single points on the r²SCAN+rVV10 structures and lattice, and of those only rev-vdW-DF2 has dispersion. The cell keeps the untreated lattice, so a modified layer can be strained. Energies have no zero-point, thermal or spin–orbit terms, and none is a barrier."], "members": [{"member": "0.9 per nm², or 1/2 for each (1×1) cell of the unreconstructed face", "note": "Bonds cut: 5 W–O and 3 W–F. It had 2 of its 4 ligands, and took 2 from other atoms.", "r²SCAN+rVV10": 4.69, "RPBE": 1.92, "rev-vdW-DF2": 3.99, "HSE06": 3.45}, {"member": "1.8 per nm², or 1 for each (1×1) cell of the unreconstructed face", "note": "Bonds cut: 5 W–O and 1 W–F. It had 3 of its 4 ligands, and took 1 from other atoms.", "r²SCAN+rVV10": 3.94, "RPBE": 0.74, "rev-vdW-DF2": 3.24, "HSE06": 2.41}, {"member": "2.8 per nm², or 3/2 for each (1×1) cell of the unreconstructed face", "note": "Bonds cut: 5 W–O and 1 W–F. It had 3 of its 4 ligands, and took 1 from other atoms.", "r²SCAN+rVV10": 3.97, "RPBE": 0.65, "rev-vdW-DF2": 3.22, "HSE06": 2.38}, {"member": "3.7 per nm², or 2 for each (1×1) cell of the unreconstructed face", "note": "Bonds cut: 5 W–O and 1 W–F. It had 3 of its 4 ligands, and took 1 from other atoms.", "r²SCAN+rVV10": 4.35, "RPBE": 0.96, "rev-vdW-DF2": 3.51, "HSE06": 2.87}, {"member": "5.5 per nm², or 3 for each (1×1) cell of the unreconstructed face", "note": "Bonds cut: 2 W–O. It had 4 of its 4 ligands already.", "r²SCAN+rVV10": 2.14, "RPBE": -0.08, "rev-vdW-DF2": 1.57, "HSE06": 1.05}], "agreement": {"margin": 0.03, "all methods": {"on_each_member's_sign": {"agree": 4, "disagree": 1}, "on_each_pair's_order": {"agree": 9, "disagree": 0, "too_close_to_tell": 1}}, "RPBE against r²SCAN+rVV10": {"on_each_member's_sign": {"agree": 4, "disagree": 1}, "on_each_pair's_order": {"agree": 9, "disagree": 0, "too_close_to_tell": 1}, "mean_difference": -2.98, "mean_absolute_difference_as_percent_of_the_mean_size": 78.1, "mean_absolute_difference_in_changes_between_members_as_percent_of_their_mean_size": 52.5}, "rev-vdW-DF2 against r²SCAN+rVV10": {"on_each_member's_sign": {"agree": 5, "disagree": 0}, "on_each_pair's_order": {"agree": 9, "disagree": 0, "too_close_to_tell": 1}, "mean_difference": -0.712, "mean_absolute_difference_as_percent_of_the_mean_size": 18.6, "mean_absolute_difference_in_changes_between_members_as_percent_of_their_mean_size": 10.7}, "HSE06 against r²SCAN+rVV10": {"on_each_member's_sign": {"agree": 5, "disagree": 0}, "on_each_pair's_order": {"agree": 9, "disagree": 0, "too_close_to_tell": 1}, "mean_difference": -1.39, "mean_absolute_difference_as_percent_of_the_mean_size": 36.3, "mean_absolute_difference_in_changes_between_members_as_percent_of_their_mean_size": 23.4}}}]}